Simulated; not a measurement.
{"reaction": "IrCl(CO)3 + SiH2Cl2 → Ir(SiH2Cl)Cl2(CO)3", "what": "Oxidative addition in the gas: the metal inserts into the Si–Cl bond of SiH2Cl2.", "about": "One reaction of two uncharged molecules in the gas. The first is a precursor for atomic layer or chemical vapour deposition, a fragment of one or the product of its earlier exchanges, and the other a co-reactant, etchant, by-product or radical that it may meet. Such reactions run where doses overlap, and are only analogues of those on a surface. The reaction was listed by rule, so the same pair may react faster in another way, and its molecules may never have been made. Each is taken as a monomer, though some, such as BH3 and many of Al's, dimerise. Formulas show which atoms are joined, and no multiple bonds.", "method": {"program": "PySCF 2.15.1, in Gaussian basis sets with density fitting. Elements beyond Kr have scalar-relativistic core potentials, and lighter ones no relativity.", "search": "The learned potential OrbMol-v2 searched each molecule's shapes, conformers and spins. It sought the path from random guesses with the bonds half made, and by drawing the free molecules together, and followed each saddle down on both sides. Isomers of one complex are taken to interconvert freely.", "structures": "The lowest few forms of each molecule and the lowest path's saddles were relaxed in ωB97X-D3(BJ), in def2-TZVP with def2-SVP on C and H. So were that path's intermediates, and the reactants' complex and the deepest one where the potential binds them by over 34 kJ/mol, in one whole spin. That functional also gave the harmonic vibrations (by finite differences), the dipoles, the Mayer bond orders and the Hirshfeld charges, whose free atoms are spherical, spin-restricted Hartree–Fock ones.", "energies": "Single points on those structures in def2-TZVPD, with no counterpoise correction. ωB97M-V is the main method, and each molecule has the spin that is lowest in it. Open shells are unrestricted, and so is a singlet saddle, pair's complex or molecule with a partly filled d shell, where ωB97X-D3(BJ) finds that lower. Those states were tested for stability only in that functional, from which the others start. The d⁰ molecules of Cr, Ru and Os were tested too, unless a doubt says otherwise, but are taken as open shells only where all four functionals prefer that by 8 kJ/mol or more, since exact exchange favours it. Other singlet molecules are restricted and untested. r²SCAN has no exact exchange, and usually puts barriers too low. Spin–orbit coupling is left out, but for the levels of free O, OH and halogen atoms, which are from separate first-order PBE0 runs in our DFT code.", "CCSD(T)": "On restricted Hartree–Fock orbitals with a frozen core, in def2-TZVPP, plus MP2's change on going to def2-QZVPP. It isn't extrapolated to a complete basis. Transition metals' outer s and p shells, and the d shells of Ga to Br and In to I, are correlated in these valence bases with no counterpoise correction, which overbinds their saddles and complexes (by up to 26 kJ/mol, or 39%, in a few tests in MP2).", "thermal_terms": "Ideal gases at 1 bar, of rigid rotors with unscaled harmonic vibrations, each in one conformer. The entropy of modes under about 100 cm⁻¹ is damped by Grimme's formula. All the methods share these terms.", "rates": "Transition-state theory from the free reactants over each saddle, with Eckart's tunnelling. That is in series with their meeting, as hard spheres 5 Å across, and with the products' parting, by detailed balance with such a meeting (or for a single product, with its falling apart at kT/h). They're forward rates, in the limit of high pressure, with any complex in a steady state. An error of 10 kJ/mol changes one eightfold at 300 °C. The shared entropies' error can be tenfold too, and isn't in the spread."}, "known_errors": ["Against measurements on small molecules, ωB97M-V missed three of our five marks. Its reaction enthalpies are off by 7 kJ/mol on average (8%) in 27 cases with no transition metal, which passed, and by 20 (24%) in 14 with one, which missed. Its 16 rates of abstraction are off threefold on average, which passed. Its 12 other rates are off twentyfold, and their changes between like cases by 106%, which missed. The worst are its only two of transition metals: Ti(NMe2)4 with NH3 is ten million times too slow, for no known reason, and Fe(CO)4 with H2, which changes spin, 20,000 times too fast. Its 20 activation energies are off by 7 kJ/mol (42%), which missed. In that order CCSD(T), which lacks that Ti case, is off by 6%, 16%, elevenfold, eightfold and 21%. Four more cases have no calculated rate. Nearly all the rates are of silanes and germanes, and none is of Mo, W, Ru, Rh or Ir, nor of an exchange between centres, a silylation, an addition to an oxo or a transfer of O.", "In 47 random cases with a rate, most of them small, a separate search from other random starts gave one over ten times higher in 1 (2%), by 300,000 times, and over ten times lower in 2.", "DFT refines only the potential's lowest saddle for a stage, unless that fails. "], "molecules": {"IrCl(CO)3": {"spin": "singlet", "charges_e": ["Ir -0.00"], "dipole_D": 2.78, "symmetry_number": 2}, "SiH2Cl2": {"spin": "singlet", "reacting_bonds": ["Si–Cl 2.04 Å, order 1.18"], "charges_e": ["Si +0.35"], "dipole_D": 1.23, "symmetry_number": 2}, "Ir(SiH2Cl)Cl2(CO)3": {"spin": "singlet", "reacting_bonds": ["Ir–Si 2.38 Å, order 0.74", "Ir–Cl 2.36 Å, order 0.72"], "charges_e": ["Ir +0.11"], "dipole_D": 5.21, "symmetry_number": 1}}, "the_parted_bond_in_the_product": "Si–Cl 2.98 Å, order 0.14", "reaction_enthalpy_at_298_K_kJ_mol": {"ωB97M-V": 10.9, "PW6B95-D3(BJ)": 25.9, "PBE0-D3(BJ)": 17.2, "r²SCAN-D4": 21.2, "CCSD(T)": 14.3, "range": "15.0 kJ/mol, 84% of their mean size", "signs": "agree"}, "of_which_zero_point_kJ_mol": 2.8, "reaction_entropy_at_298_K_J_mol_K": -168.0, "ωB97M-V_reaction_free_energy_at_1_bar_kJ_mol": {"100 °C": 74.1, "200 °C": 91.6, "300 °C": 108.8, "400 °C": 125.9}, "paths": [{"whole_spin": "singlet", "tries": 192, "path": "The lowest found. A lower one may exist.", "stages": [{"saddle_between": "the reactants' complex and the product, by descents in DFT", "imaginary_mode_cm-1": "136i", "enthalpy_over_the_free_reactants_at_298_K_kJ_mol": {"ωB97M-V": 100.5, "PW6B95-D3(BJ)": 101.9, "PBE0-D3(BJ)": 94.8, "r²SCAN-D4": 94.2, "range": "7.7 kJ/mol, 8% of their mean size", "signs": "agree"}, "of_which_zero_point_kJ_mol": 3.1, "entropy_at_298_K_J_mol_K": -180.5, "parting": ["Si–Cl 2.22 Å, order 0.86"], "forming": ["Ir–Si 2.60 Å, order 0.51", "Ir–Cl 2.55 Å, order 0.30"], "charge_on_the_first_reactants_atoms_e": 0.13, "structure_Å": "Ir 0.00 0.00 0.00; C 1.65 -0.03 0.86; O 2.67 -0.08 1.36; C -0.87 -0.98 1.46; O -1.39 -1.58 2.25; C 0.80 0.77 -1.61; O 1.23 1.19 -2.57; Cl -1.10 -1.58 -1.47; Cl -2.02 1.51 -0.37; Si -0.52 2.31 1.06; H 0.53 3.04 0.31; H -1.50 3.31 1.54; Cl 0.14 1.76 2.98"}]}], "rates": {"°C": [100, 200, 300, 400], "log10_rate_constant_cm3_per_molecule_and_s": {"ωB97M-V": [-30.0, -26.9, -24.9, -23.4], "PW6B95-D3(BJ)": [-30.2, -27.1, -25.0, -23.5], "PBE0-D3(BJ)": [-29.2, -26.3, -24.3, -23.0], "r²SCAN-D4": [-29.1, -26.2, -24.3, -22.9], "range": [1.1, 0.9, 0.7, 0.6]}, "ωB97M-V_log10_chance_per_collision": [-20.4, -17.4, -15.4, -13.9], "ωB97M-V_limited_at_300_°C_by": "a saddle", "ωB97M-V_tunnelling_factor_at_the_highest_saddle": [1.0, 1.0, 1.0, 1.0]}, "doubts": ["A single product has to lose its energy in collisions, so at a reactor's low pressure the rate can be far lower, or the product may fall apart in another way."], "run_times": ["search over shapes, conformers and spins, with the learned potential OrbMol-v2, 3 runs (5 to 13 atoms): 13 to 72 s each on 4 vCPUs (AMD EPYC, Intel Xeon).", "ωB97X-D3(BJ) relaxations and vibrations, and single points in four functionals, in PySCF, 2 runs (8 to 13 atoms): 2,900 to 3,676 s each on 16 vCPUs (AMD EPYC, Intel Xeon).", "ωB97X-D3(BJ) relaxations and vibrations, and single points in four functionals, in PySCF (5 atoms): 66 s on 4 vCPUs (AMD EPYC).", "search for a reaction's path, with the learned potential OrbMol-v2, 2 runs (13 atoms): 271 to 351 s each on 16 vCPUs (AMD EPYC, Intel Xeon).", "ωB97X-D3(BJ) saddle search and vibrations, and single points in four functionals, in PySCF (13 atoms): 5,618 s on 16 vCPUs (Intel Xeon).", "CCSD(T) in a triple-zeta basis, and MP2 in that and a quadruple-zeta one, in PySCF, 2 runs (13 atoms): 6,789 to 9,045 s each on 32 vCPUs (AMD EPYC, Intel Xeon).", "CCSD(T) in a triple-zeta basis, and MP2 in that and a quadruple-zeta one, in PySCF (8 atoms): 1,254 s on 16 vCPUs (AMD EPYC).", "CCSD(T) in a triple-zeta basis, and MP2 in that and a quadruple-zeta one, in PySCF (5 atoms): 63 s on 4 vCPUs (AMD EPYC)."]}